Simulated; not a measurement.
{"series": "Adsorption of the fluorocarbons on fluorinated bixbyite Y₂O₃(111), with 3.1 bridging F per nm²", "what_changes": "the carbon frame", "about": "These values are gathered from the members' own records, and the series may have further members that aren't given here. A pair of members is compared in the methods that have both. The methods disagree on it if two put it in opposite orders, each by more than any stated margin, and it's otherwise too close to tell if one is within that margin. Signs are counted likewise. A percentage is null where the mean size is within the margin. Agreement between methods doesn't show that they're right.", "quantities": [{"quantity": "adsorption energy, in eV", "methods_and_checks": ["Plane-wave PAW DFT, with one adsorbate in a periodic slab's cell. A learned potential proposed the poses, r²SCAN+rVV10 relaxed the best, and the other functionals took its lowest structure, which they relaxed again on metals and left as it was elsewhere, so another form may be lower in them. Each value is for the lowest structure found in which the adsorbate stays whole, counted from the clean slab and the free adsorbate, and is negative for binding. A member that reacted in every start, or in effect in its lowest structure, is missing. Reactions weren't searched for and no barrier was calculated, so a member with no remark on a lower product may be only metastable too. Members can also differ in their cell, as each one's coverage shows, and unlike surfaces in their slab's thickness and in how fully they're ended."], "members": [{"member": "CF4", "note": "0.5 per nm²; F bonded to the surface's Y at 2.78 Å; its class is unchecked against measurements", "r²SCAN+rVV10": -0.46, "rev-vdW-DF2": -0.31, "RPBE-D3": -0.18, "HSE06-D3": -0.35, "ωB97M-V": -0.44}, {"member": "C4F6", "note": "0.5 per nm²; C bonded to the surface's O at 1.31 Å; the search also met a lower product of a reaction, at -3.78 eV in r²SCAN+rVV10; its class is unchecked against measurements", "r²SCAN+rVV10": -2.28, "rev-vdW-DF2": -1.85, "RPBE-D3": -1.4, "HSE06-D3": -2.11, "ωB97M-V": -2.35}, {"member": "C4F8", "note": "0.5 per nm²; F bonded to the surface's Y at 2.67 Å; its class is unchecked against measurements", "r²SCAN+rVV10": -0.65, "rev-vdW-DF2": -0.44, "RPBE-D3": -0.28, "HSE06-D3": -0.53, "ωB97M-V": -0.64}], "agreement": {"margin": 0.05, "all methods": {"on_each_member's_sign": {"agree": 3, "disagree": 0}, "on_each_pair's_order": {"agree": 3, "disagree": 0}}, "rev-vdW-DF2 against r²SCAN+rVV10": {"on_each_member's_sign": {"agree": 3, "disagree": 0}, "on_each_pair's_order": {"agree": 3, "disagree": 0}, "mean_difference": 0.263, "mean_absolute_difference_as_percent_of_the_mean_size": 23.3, "mean_absolute_difference_in_changes_between_members_as_percent_of_their_mean_size": 15.4}, "RPBE-D3 against r²SCAN+rVV10": {"on_each_member's_sign": {"agree": 3, "disagree": 0}, "on_each_pair's_order": {"agree": 3, "disagree": 0}, "mean_difference": 0.51, "mean_absolute_difference_as_percent_of_the_mean_size": 45.1, "mean_absolute_difference_in_changes_between_members_as_percent_of_their_mean_size": 33.0}, "HSE06-D3 against r²SCAN+rVV10": {"on_each_member's_sign": {"agree": 3, "disagree": 0}, "on_each_pair's_order": {"agree": 3, "disagree": 0}, "mean_difference": 0.133, "mean_absolute_difference_as_percent_of_the_mean_size": 11.8, "mean_absolute_difference_in_changes_between_members_as_percent_of_their_mean_size": 3.3}, "ωB97M-V against r²SCAN+rVV10": {"on_each_member's_sign": {"agree": 3, "disagree": 0}, "on_each_pair's_order": {"agree": 3, "disagree": 0}, "mean_difference": -0.0133, "mean_absolute_difference_as_percent_of_the_mean_size": 2.9, "mean_absolute_difference_in_changes_between_members_as_percent_of_their_mean_size": 4.9}}}]}